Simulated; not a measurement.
{"material": "P6₃/mmc Nb₂AlC(0001) on P2₁/c TaON(100)", "family": "metals on semiconductors and insulators", "design": {"substrate": "TaON", "film": "Nb2AlC", "fit": 1}, "method": "One abrupt interface between two stoichiometric slabs in vacuum, at 0 K, with the film strained to the substrate. Indices are on the axes of each space group's standard setting. Each crystal was relaxed beforehand in r²SCAN+rVV10 in VASP. The learned potential PET-MAD ranked its faces and endings, and with D3 chose the arrangement, and but for magnetic metals and some other magnets set the film's thinning and inner displacements and each slab's far face, which DFT holds as they are. r²SCAN+rVV10 in our DFT code (PAW, 480 eV, dipole correction) relaxed up to 6 Å on each side of the interface, and the same atoms of each slab alone, for up to three pairs of endings. The values are those of the pair with the highest work of separation less the cost of its two cuts, which is the potential's less what the bare slabs gain in DFT. Band edges are those of the unstrained bulk crystals in HSE06, plus any spin–orbit shift from r²SCAN in VASP, lined up by the atoms' potentials in each slab's middle, and followed to the interface along any field there.", "check_against_measurements": {"summary": "The barriers were compared with published measurements on 249 pairs, whatever face was measured and with a pair's two barriers related by its measured gap, and were 0.45 eV off for electrons and 0.53 for holes (root mean square), with the largest misses on wide gaps. Their differences between two substrates under one metal beat predicting none, though for electrons only narrowly without the gaps of over 5 eV, but those between two metals on one substrate didn't: they were 0.44 eV off against 0.38, though 70% of those measured at 0.2 eV or more had the right sign. The works were compared with those of 62 pairs, mostly from liquid drops on ceramics or glass and then raised by 28% (the median by which the solid metals' calculated surface energies exceed their liquids' measured surface tensions), and were 0.76 J/m² too high on average, most of all on nitrides, SiC and diamond, and their differences were worse than predicting none (1.04 against 0.54 J/m²). The dipole is unchecked. Where two metals' barriers were calculated to differ by 0.65 eV or more, the measured difference was typically a third of that, so a ranking of metals is the calculation's, and may not hold in real contacts. The 25 electron barriers that were calculated at 0.6 eV or less, with 1.5 eV or more for holes, were 0.5 eV too low on average. About a fifth of the library was added after this comparison: most of its magnets, ordered alloys and semimetals, every crystal of over 24 atoms, and those with Pr, Nd or a noble gas. Eleven electron barriers with those metals, seven of them Cr's, were then 0.77 eV off, or 0.43 without Cr on BN, which was 2.2 eV too low. Three more were stopped unfinished.", "properties": {"electron barrier": {"bar": "missed, with an error in a change of substrate of 0.63 eV, against a bar of 0.40 and 1.31 for predicting no change", "least_change_taken_as_resolved": "0.65 eV"}, "hole barrier": {"bar": "missed, with an error in a change of substrate of 0.80 eV, against a bar of 0.40 and 1.71 for predicting no change", "least_change_taken_as_resolved": "0.8 eV"}}, "failed": {"a barrier's change between two metals on one substrate": "an error of 0.44 eV, against a bar of 0.40 and 0.38 for predicting no change", "work of separation": "an error in a change of 1.04 J/m², against a bar of 0.45 and 0.54 for predicting no change"}}, "known_limit": "Against measurements of liquid metals on crystals with a gap, this method's works of separation did worse than predicting no change. They are those of ideal, clean faces, and can be many times the measured ones, above all on diamond, SiC and nitrides.", "warnings": ["Nothing tests how far the two crystals would react in time, or whether this interface could be grown. Other faces, endings or oxygen contents can give very different values."], "caution": "Some of these results are doubtful; see the notes after them.", "substrate": {"formula": "TaON", "space_group": "P2_1/c", "lattice_lengths_A": [4.957, 5.031, 5.174], "face": "(100)", "cells_in_the_ending": 1, "outer_planes_before_relaxing": "O₂, Ta₂ at 1.1 Å, N₂ at 1.9 Å, N₂ at 2.4 Å", "on_the_relaxed_bare_face": "each element's outermost atom lies at a depth of 0.0 Å for O, 1.1 Å for Ta and 1.7 Å for N", "hse06_gap_eV": 3.08, "r2scan_rvv10_gap_without_spin_orbit_coupling_eV": 2.31, "spin_orbit_coupling_included": true, "bare_ionisation_energy_eV": 7.83, "bare_electron_affinity_eV": 4.76}, "film": {"formula": "Nb2AlC", "space_group": "P6_3/mmc", "lattice_lengths_A": [3.097, 3.097, 13.922], "face": "(0001)", "cells_in_the_ending": 1, "outer_planes_before_relaxing": "Nb, C at 1.3 Å, Nb at 2.5 Å", "on_the_relaxed_bare_face": "each element's outermost atom lies at a depth of 0.0 Å for Nb, 1.2 Å for C and 4.8 Å for Al", "note": "The lattice lengths are the unstrained crystal's, and the bare levels the strained film's.", "bare_work_function_eV": 4.95}, "fit": "10 cells of Nb₂AlC(0001) on 3 of TaON(100), with [1-100] along [001], in 78.1 Å² and 224 atoms; the film is strained by −2.5% and −3.5% in the plane and +2.2% along its normal", "values": {"electron_barrier_eV": 0.24, "hole_barrier_eV": 2.84, "work_of_separation_J_per_m2": 3.17, "shortest_distance_across_A": 2.14, "interface_dipole_eV": -0.04}, "standard_errors": {"electron_barrier_eV": 0.2, "hole_barrier_eV": 0.2, "interface_dipole_eV": 0.2}, "definitions": {"electron_barrier_eV": "The substrate's conduction edge less the Fermi level.", "hole_barrier_eV": "The Fermi level less the substrate's valence edge.", "work_of_separation_J_per_m2": "The energy to part the interface into two relaxed slabs, with the film still strained.", "shortest_distance_across_A": "The shortest distance between an atom of the substrate and one of the film.", "interface_dipole_eV": "How far joining raises the film's levels against the substrate's, from where a common vacuum level puts them.", "standard_errors": "Rough allowances for tied endings, a field in a slab, charge in r²SCAN's bands or a semimetal's gap on the k-mesh. They aren't statistical, and leave out the method's own error."}, "search": ["the learned potential PET-MAD, with D3's dispersion, relaxed 32 placings of 2 pairs of endings, and has a work of separation of 3.71 J/m² for this one", "TaON ends, before relaxing and in one cell of its face, in O₂, Ta₂ at 1.1 Å, N₂ at 1.9 Å, N₂ at 2.4 Å", "Nb₂AlC ends, before relaxing and in one cell of its face, in Nb, C at 1.3 Å, Nb at 2.5 Å"], "other_endings": [], "bonding": "shortest distance across 2.14 Å (Nb–O, the film's atom first); contacts within 1.17 times their covalent radii and 0.7 Å of both atoms' shortest: Nb–O 23.0 per nm² at 2.14–2.30 Å, Nb–Ta 2.6 per nm² at 2.96 Å", "structure": {"cell_A": [[0.0, 5.174, 0.0], [-15.094, 0.0, 0.0], [0.0, 0.0, 46.08]], "symbols": "O O Ta Ta N N N N Ta Ta O O O O Ta Ta N N N N Ta Ta O O O O Ta Ta N N N N Ta Ta O O O O Ta Ta N N N N Ta Ta O O O O Ta Ta N N N N Ta Ta O O O O Ta Ta N N N N Ta Ta O O O O Ta Ta N N N N Ta Ta O O O O Ta Ta N N N N Ta Ta O O O O Ta Ta N N N N Ta Ta O O O O Ta Ta N N N N Ta Ta O O O O Ta Ta N N N N Ta Ta O O O O Ta Ta N N N N Ta Ta O O Al Nb C Nb Al Nb C Nb Al Nb C Nb Al Nb C Nb Al Nb C Nb Al Nb C Nb Al Nb C Nb Al Nb C Nb Al Nb C Nb Al Nb C Nb Al Nb C Nb Al Nb C Nb Al Nb C Nb Al Nb C Nb Al Nb C Nb Al Nb C Nb Al Nb C Nb Al Nb C Nb Al Nb C Nb Al Nb C Nb", "substrate_atoms": 144, "positions_from_the_learned_potential_A": [[-8.89, 0.21, 6.77], [-8.71, 2.8, 6.77], [-9.71, 3.99, 7.91], [-7.91, 1.4, 7.91], [-6.3, 0.17, 8.5], [-6.28, 2.76, 8.5], [-8.77, 0.06, 9.25], [-8.84, 2.64, 9.25], [-5.31, 1.4, 9.87], [-7.27, 3.99, 9.87], [-5.91, 4.88, 10.99], [-6.67, 2.29, 10.99], [-9.21, 1.37, 11.65], [-8.4, 3.96, 11.64], [-9.84, 4.83, 12.75], [-7.77, 2.24, 12.75], [-6.32, 1.0, 13.48], [-6.26, 3.58, 13.48], [-8.77, 0.89, 14.04], [-8.84, 3.47, 14.04], [-5.26, 2.23, 14.77], [-7.32, 4.81, 14.77], [-5.9, 0.5, 15.9], [-6.68, 3.08, 15.9], [-9.2, 2.21, 16.51], [-8.41, 4.8, 16.51], [-9.84, 0.48, 17.64], [-7.77, 3.06, 17.64], [-6.32, 1.82, 18.37], [-6.26, 4.41, 18.37], [-8.77, 1.71, 18.93], [-8.84, 4.3, 18.93], [-5.26, 3.05, 19.66], [-7.32, 0.46, 19.66], [-5.89, 1.32, 20.81], [-6.68, 3.91, 20.81], [-9.22, 3.04, 21.41], [-8.42, 0.45, 21.41], [-9.89, 1.33, 22.52], [-7.76, 3.91, 22.5], [-6.3, 2.65, 23.32], [-6.29, 0.06, 23.31], [-8.79, 2.59, 23.76], [-8.82, 5.16, 23.78], [-5.14, 3.87, 24.44], [-7.44, 1.27, 24.44], [-7.02, 2.44, 26.01], [-5.59, 5.03, 26.0], [-3.86, 0.21, 6.77], [-3.68, 2.8, 6.77], [-4.67, 3.99, 7.91], [-2.87, 1.4, 7.91], [-1.26, 0.17, 8.5], [-1.25, 2.76, 8.5], [-3.74, 0.06, 9.25], [-3.81, 2.64, 9.25], [-0.28, 1.4, 9.87], [-2.24, 3.99, 9.87], [-0.88, 4.88, 10.99], [-1.64, 2.29, 10.99], [-4.17, 1.37, 11.65], [-3.37, 3.96, 11.64], [-4.81, 4.83, 12.75], [-2.74, 2.24, 12.75], [-1.29, 1.0, 13.48], [-1.23, 3.58, 13.48], [-3.74, 0.89, 14.04], [-3.81, 3.47, 14.04], [-0.22, 2.23, 14.77], [-2.29, 4.81, 14.77], [-0.86, 0.5, 15.9], [-1.65, 3.08, 15.9], [-4.17, 2.21, 16.51], [-3.38, 4.8, 16.51], [-4.81, 0.48, 17.64], [-2.74, 3.06, 17.64], [-1.29, 1.82, 18.37], [-1.23, 4.41, 18.37], [-3.74, 1.71, 18.93], [-3.81, 4.3, 18.93], [-0.22, 3.05, 19.66], [-2.29, 0.46, 19.66], [-0.87, 1.34, 20.82], [-1.62, 3.94, 20.83], [-4.16, 3.04, 21.41], [-3.36, 0.45, 21.41], [-4.82, 1.33, 22.5], [-2.69, 3.92, 22.52], [-1.29, 2.64, 23.3], [-1.22, 0.06, 23.43], [-3.75, 2.58, 23.78], [-3.79, 0.01, 23.76], [-0.14, 3.88, 24.54], [-2.4, 1.37, 24.55], [-1.0, 2.35, 25.89], [-2.42, 4.98, 25.97], [-13.93, 0.21, 6.77], [-13.75, 2.8, 6.77], [-14.74, 3.99, 7.91], [-12.94, 1.4, 7.91], [-11.33, 0.17, 8.5], [-11.31, 2.76, 8.5], [-13.8, 0.06, 9.25], [-13.87, 2.64, 9.25], [-10.34, 1.4, 9.87], [-12.3, 3.99, 9.87], [-10.94, 4.88, 10.99], [-11.7, 2.29, 10.99], [-14.24, 1.37, 11.65], [-13.43, 3.96, 11.64], [-14.87, 4.83, 12.75], [-12.8, 2.24, 12.75], [-11.35, 1.0, 13.48], [-11.29, 3.58, 13.48], [-13.8, 0.89, 14.04], [-13.87, 3.47, 14.04], [-10.29, 2.23, 14.77], [-12.35, 4.81, 14.77], [-10.93, 0.5, 15.9], [-11.71, 3.08, 15.9], [-14.23, 2.21, 16.51], [-13.44, 4.8, 16.51], [-14.87, 0.48, 17.64], [-12.8, 3.06, 17.64], [-11.35, 1.82, 18.37], [-11.29, 4.41, 18.37], [-13.8, 1.71, 18.93], [-13.87, 4.3, 18.93], [-10.29, 3.05, 19.66], [-12.35, 0.46, 19.66], [-10.96, 1.35, 20.82], [-11.71, 3.93, 20.83], [-14.22, 3.01, 21.44], [-13.45, 0.43, 21.44], [-14.89, 1.3, 22.55], [-12.78, 3.89, 22.55], [-11.36, 2.64, 23.41], [-11.28, 0.05, 23.3], [-13.86, 2.55, 23.86], [-13.8, 5.13, 23.87], [-10.18, 3.95, 24.55], [-12.43, 1.3, 24.54], [-10.2, 2.38, 25.95], [-11.6, 4.94, 25.89], [-8.57, 1.48, 39.31], [-10.08, 0.62, 37.05], [-8.57, 4.94, 35.78], [-8.57, 1.49, 34.49], [-10.08, 0.63, 32.22], [-8.58, 1.5, 29.95], [-8.58, 4.95, 28.6], [-10.09, 0.63, 27.3], [-11.59, 1.48, 39.31], [-13.1, 0.62, 37.05], [-11.59, 4.94, 35.78], [-11.59, 1.49, 34.49], [-13.1, 0.63, 32.22], [-11.59, 1.48, 29.95], [-11.57, 4.93, 28.65], [-13.08, 0.56, 27.39], [-10.08, 4.07, 39.31], [-11.59, 3.21, 37.05], [-10.08, 2.35, 35.78], [-10.08, 4.08, 34.49], [-11.59, 3.22, 32.22], [-10.08, 4.09, 29.95], [-10.1, 2.36, 28.65], [-11.62, 3.19, 27.34], [-14.61, 1.48, 39.31], [-1.03, 0.62, 37.05], [-14.61, 4.94, 35.78], [-14.61, 1.49, 34.49], [-1.03, 0.63, 32.22], [-14.61, 1.47, 29.95], [-14.61, 4.9, 28.64], [-0.99, 0.6, 27.35], [-13.1, 4.07, 39.31], [-14.61, 3.21, 37.05], [-13.1, 2.35, 35.78], [-13.1, 4.08, 34.49], [-14.61, 3.22, 32.22], [-13.1, 4.06, 29.95], [-13.1, 2.31, 28.64], [-14.63, 3.15, 27.39], [-2.53, 1.48, 39.31], [-4.05, 0.62, 37.05], [-2.54, 4.94, 35.78], [-2.54, 1.49, 34.49], [-4.04, 0.63, 32.22], [-2.54, 1.5, 29.96], [-2.52, 4.95, 28.65], [-3.99, 0.62, 27.35], [-1.02, 4.07, 39.31], [-2.54, 3.21, 37.05], [-1.03, 2.35, 35.78], [-1.03, 4.08, 34.49], [-2.54, 3.22, 32.22], [-1.02, 4.07, 29.95], [-1.04, 2.34, 28.66], [-2.52, 3.23, 27.31], [-5.55, 1.48, 39.31], [-7.06, 0.62, 37.05], [-5.56, 4.94, 35.78], [-5.55, 1.49, 34.49], [-7.06, 0.63, 32.22], [-5.54, 1.52, 29.96], [-5.54, 4.96, 28.68], [-7.05, 0.69, 27.38], [-4.04, 4.07, 39.31], [-5.56, 3.21, 37.05], [-4.05, 2.35, 35.78], [-4.04, 4.08, 34.49], [-5.55, 3.22, 32.22], [-4.04, 4.08, 29.95], [-4.03, 2.37, 28.6], [-5.56, 3.28, 27.37], [-7.06, 4.07, 39.31], [-8.57, 3.21, 37.05], [-7.06, 2.35, 35.78], [-7.06, 4.08, 34.49], [-8.57, 3.22, 32.22], [-7.07, 4.1, 29.96], [-7.07, 2.38, 28.68], [-8.62, 3.21, 27.35]], "relaxed_positions_A": [[-8.89, 0.21, 6.77], [-8.71, 2.8, 6.77], [-9.71, 3.99, 7.91], [-7.91, 1.4, 7.91], [-6.3, 0.17, 8.5], [-6.28, 2.76, 8.5], [-8.77, 0.06, 9.25], [-8.84, 2.64, 9.25], [-5.31, 1.4, 9.87], [-7.27, 3.99, 9.87], [-5.91, 4.88, 10.99], [-6.67, 2.29, 10.99], [-9.21, 1.37, 11.65], [-8.4, 3.96, 11.64], [-9.84, 4.83, 12.75], [-7.77, 2.24, 12.75], [-6.32, 1.0, 13.48], [-6.26, 3.58, 13.48], [-8.77, 0.89, 14.04], [-8.84, 3.47, 14.04], [-5.26, 2.23, 14.77], [-7.32, 4.81, 14.77], [-5.9, 0.5, 15.9], [-6.68, 3.08, 15.9], [-9.2, 2.21, 16.51], [-8.41, 4.8, 16.51], [-9.84, 0.48, 17.64], [-7.77, 3.06, 17.64], [-6.32, 1.82, 18.37], [-6.26, 4.41, 18.37], [-8.77, 1.71, 18.93], [-8.84, 4.3, 18.93], [-5.26, 3.05, 19.66], [-7.32, 0.46, 19.66], [-5.89, 1.31, 20.79], [-6.69, 3.89, 20.78], [-9.22, 3.04, 21.4], [-8.42, 0.45, 21.4], [-9.89, 1.33, 22.52], [-7.75, 3.91, 22.5], [-6.29, 2.64, 23.28], [-6.29, 0.05, 23.27], [-8.77, 2.59, 23.77], [-8.83, 5.16, 23.81], [-5.15, 3.86, 24.45], [-7.43, 1.27, 24.45], [-7.0, 2.48, 25.99], [-5.62, 5.07, 25.98], [-3.86, 0.21, 6.77], [-3.68, 2.8, 6.77], [-4.67, 3.99, 7.91], [-2.87, 1.4, 7.91], [-1.26, 0.17, 8.5], [-1.25, 2.76, 8.5], [-3.74, 0.06, 9.25], [-3.81, 2.64, 9.25], [-0.28, 1.4, 9.87], [-2.24, 3.99, 9.87], [-0.88, 4.88, 10.99], [-1.64, 2.29, 10.99], [-4.17, 1.37, 11.65], [-3.37, 3.96, 11.64], [-4.81, 4.83, 12.75], [-2.74, 2.24, 12.75], [-1.29, 1.0, 13.48], [-1.23, 3.58, 13.48], [-3.74, 0.89, 14.04], [-3.81, 3.47, 14.04], [-0.22, 2.23, 14.77], [-2.29, 4.81, 14.77], [-0.86, 0.5, 15.9], [-1.65, 3.08, 15.9], [-4.17, 2.21, 16.51], [-3.38, 4.8, 16.51], [-4.81, 0.48, 17.64], [-2.74, 3.06, 17.64], [-1.29, 1.82, 18.37], [-1.23, 4.41, 18.37], [-3.74, 1.71, 18.93], [-3.81, 4.3, 18.93], [-0.22, 3.05, 19.66], [-2.29, 0.46, 19.66], [-0.87, 1.32, 20.8], [-1.63, 3.92, 20.8], [-4.16, 3.04, 21.4], [-3.35, 0.46, 21.4], [-4.83, 1.33, 22.5], [-2.69, 3.92, 22.52], [-1.29, 2.63, 23.26], [-1.22, 0.04, 23.41], [-3.75, 2.58, 23.81], [-3.81, 0.01, 23.77], [-0.1, 3.88, 24.55], [-2.38, 1.35, 24.54], [-1.07, 2.39, 25.86], [-2.42, 5.0, 25.95], [-13.93, 0.21, 6.77], [-13.75, 2.8, 6.77], [-14.74, 3.99, 7.91], [-12.94, 1.4, 7.91], [-11.33, 0.17, 8.5], [-11.31, 2.76, 8.5], [-13.8, 0.06, 9.25], [-13.87, 2.64, 9.25], [-10.34, 1.4, 9.87], [-12.3, 3.99, 9.87], [-10.94, 4.88, 10.99], [-11.7, 2.29, 10.99], [-14.24, 1.37, 11.65], [-13.43, 3.96, 11.64], [-14.87, 4.83, 12.75], [-12.8, 2.24, 12.75], [-11.35, 1.0, 13.48], [-11.29, 3.58, 13.48], [-13.8, 0.89, 14.04], [-13.87, 3.47, 14.04], [-10.29, 2.23, 14.77], [-12.35, 4.81, 14.77], [-10.93, 0.5, 15.9], [-11.71, 3.08, 15.9], [-14.23, 2.21, 16.51], [-13.44, 4.8, 16.51], [-14.87, 0.48, 17.64], [-12.8, 3.06, 17.64], [-11.35, 1.82, 18.37], [-11.29, 4.41, 18.37], [-13.8, 1.71, 18.93], [-13.87, 4.3, 18.93], [-10.29, 3.05, 19.66], [-12.35, 0.46, 19.66], [-10.95, 1.34, 20.8], [-11.71, 3.91, 20.8], [-14.23, 3.02, 21.41], [-13.45, 0.43, 21.41], [-14.9, 1.3, 22.53], [-12.78, 3.89, 22.53], [-11.36, 2.63, 23.4], [-11.29, 0.05, 23.27], [-13.88, 2.54, 23.84], [-13.79, 5.13, 23.84], [-10.21, 3.94, 24.54], [-12.47, 1.3, 24.55], [-10.19, 2.41, 25.95], [-11.54, 4.96, 25.86], [-8.57, 1.52, 39.32], [-10.08, 0.66, 37.06], [-8.57, 4.98, 35.78], [-8.57, 1.53, 34.49], [-10.08, 0.67, 32.22], [-8.57, 1.53, 29.96], [-8.57, 4.98, 28.6], [-10.08, 0.65, 27.31], [-11.59, 1.52, 39.32], [-13.1, 0.66, 37.06], [-11.59, 4.98, 35.78], [-11.59, 1.53, 34.49], [-13.1, 0.67, 32.22], [-11.59, 1.52, 29.94], [-11.56, 4.96, 28.66], [-13.05, 0.59, 27.37], [-10.08, 4.11, 39.32], [-11.59, 3.25, 37.06], [-10.08, 2.39, 35.78], [-10.08, 4.12, 34.49], [-11.59, 3.26, 32.22], [-10.07, 4.12, 29.95], [-10.08, 2.39, 28.65], [-11.6, 3.22, 27.35], [-14.61, 1.52, 39.32], [-1.02, 0.66, 37.06], [-14.61, 4.98, 35.78], [-14.61, 1.53, 34.49], [-1.02, 0.67, 32.22], [-14.6, 1.5, 29.94], [-14.61, 4.93, 28.61], [-1.01, 0.63, 27.35], [-13.1, 4.11, 39.32], [-14.61, 3.25, 37.06], [-13.1, 2.39, 35.78], [-13.1, 4.12, 34.49], [-14.61, 3.26, 32.22], [-13.11, 4.09, 29.94], [-13.09, 2.34, 28.61], [-14.65, 3.18, 27.37], [-2.53, 1.52, 39.32], [-4.04, 0.66, 37.06], [-2.53, 4.98, 35.78], [-2.53, 1.53, 34.49], [-4.04, 0.67, 32.22], [-2.54, 1.53, 29.95], [-2.53, 4.98, 28.66], [-4.0, 0.65, 27.35], [-1.02, 4.11, 39.32], [-2.53, 3.25, 37.06], [-1.02, 2.39, 35.78], [-1.02, 4.12, 34.49], [-2.53, 3.26, 32.22], [-1.02, 4.1, 29.94], [-1.05, 2.37, 28.66], [-2.53, 3.25, 27.31], [-5.55, 1.52, 39.32], [-7.06, 0.66, 37.06], [-5.55, 4.98, 35.78], [-5.55, 1.53, 34.49], [-7.06, 0.67, 32.22], [-5.54, 1.55, 29.96], [-5.54, 5.0, 28.69], [-7.04, 0.73, 27.39], [-4.04, 4.11, 39.32], [-5.55, 3.25, 37.06], [-4.04, 2.39, 35.78], [-4.04, 4.12, 34.49], [-5.55, 3.26, 32.22], [-4.04, 4.12, 29.96], [-4.04, 2.4, 28.6], [-5.57, 3.32, 27.38], [-7.06, 4.11, 39.32], [-8.57, 3.25, 37.06], [-7.06, 2.39, 35.78], [-7.06, 4.12, 34.49], [-8.57, 3.26, 32.22], [-7.07, 4.14, 29.96], [-7.07, 2.41, 28.69], [-8.61, 3.23, 27.35]], "largest_force_eV_per_A": 0.056}, "notes_on_the_results": {"warnings": ["The Fermi level has reached r²SCAN's own conduction band, whose carriers hold it back, so the barriers are less sure. The edges are read just behind the relaxed atoms.", "The crystals have begun to react or mix, and the values include that. These atoms have lost at least half of their shortest bonds to their own crystal, and are bonded to the other: 4 O of TaON (from Ta to Nb)."]}, "run_times": ["structure search with the learned potential PET-MAD and D3 (224 atoms): 729 s on 16 vCPUs (AMD EPYC).", "r²SCAN+rVV10 potentials and edges of a bulk crystal in our DFT code (12 atoms): 6 s on 16 vCPUs (AMD EPYC).", "HSE06 band edges of a bulk crystal in our DFT code (12 atoms): 8 s on 16 vCPUs (AMD EPYC).", "r²SCAN+rVV10 relaxation of a slab in our DFT code, 3 runs (80 to 224 atoms): 95 to 950 s each on 16 vCPUs (AMD EPYC).", "r²SCAN+rVV10 single point of a slab in our DFT code, 3 runs (80 to 224 atoms): 47 to 375 s each on 16 vCPUs (AMD EPYC)."]}